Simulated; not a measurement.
{"property": "how strain changes a point defect's energies", "host": "zinc-blende InP", "formula": "InP", "defect": "Se on a site of P paired with an interstitial H", "symbol": "Se_P–H_i", "method": "Plane-wave PAW DFT, in a supercell of 256 sites with one k-point away from Γ, Gaussian smearing of 0.01 eV and no symmetry, at 0 K and without vibrations, dispersion or spin–orbit coupling. Each charge starts from its own lowest site, structure and spin, which a search of many sites, rebonded shapes and random moves had found in r²SCAN and HSE06, without strain and with an older build. HSE06 relaxed the atoms to 0.005 eV/Å without strain, and to 0.01 at each strain of the series. DD-r²SCAN and r²SCAN each moved the atoms again, without strain. Each method has its own lattice and elastic constants, and its cutoff's middle is 510 eV in HSE06, 570 eV in DD-r²SCAN and 570 eV in r²SCAN. DD-r²SCAN is a dielectric-dependent global hybrid on r²SCAN, whose 10.3% of exact exchange is the inverse of r²SCAN's optical permittivity. Each relaxed cell was searched for lower electronic states. A strained one starts from the unstrained structure and magnetic order, so another form may come lower under strain. Dipoles come from the stress less the perfect supercell's, averaged over the defect's own symmetry. Charged formation energies have Kumagai and Oba's correction, with r²SCAN's static permittivity and its slope in the strain. Their dipoles take the band edge's own slope, in place of the program's estimated offset.", "known_error": "Against measurements, and as a share of their mean size, HSE06 missed the volumes of 12 dopants in Si, Ge, GaAs and diamond by 20% on average, the pressure shifts of 16 levels in Si, Ge, GaAs and InP by 19%, and the traceless dipoles of 6 defects in Si and diamond by 26%, with every clear sign right. Most of those levels' shifts are largely the band's own. No other host was checked, and so no oxide or nitride.", "definitions": "Strain and stress are positive in tension. The conventional cell's a lies along x and its b in the plane of x and y, and tensors are listed as xx, yy, zz, yz, xz and xy. The elastic dipole is minus the formation energy's slope in the strain, with the atoms' chemical potentials fixed. The relaxation volume is that energy's slope in the pressure, where 1 Å³ is 6.24 meV/GPa. It's the crystal's change of volume at a fixed number of sites. An atom's listed neighbours are only its nearest, and may leave out bonds that are over about a tenth longer. A charged defect's values depend on where its electrons go, and have the Fermi level tied to the valence band's top unless they name the conduction band. Where a strain splits either edge, dipoles and slopes take its mean, while the series takes the highest valence state and the lowest conduction one. Under biaxial strain the crystal is a film on the named plane with a free face, and under uniaxial stress a bar along the named direction with free sides, both by linear elasticity. Slopes are for the printed orientation under each equivalent plane or direction. The series takes at each sign the one that lowers the energy most, as if the defect could turn. Each charge is oriented and turned by itself, so the difference of two charges' printed slopes needn't be a level's.", "notes": ["At the charge +2: In the search this pair lay above its separated parts at every Fermi level, so it isn't bound, and would last only while they can't move."], "host_crystal": {"space_group": "F-43m", "a_b_c_Å": {"HSE06": [5.902, 5.902, 5.902], "DD-r²SCAN": [5.892, 5.892, 5.892], "r²SCAN": [5.907, 5.907, 5.907]}, "volume_per_atom_Å3": {"HSE06": 25.7, "DD-r²SCAN": 25.57, "r²SCAN": 25.76}, "bulk_modulus_GPa": {"HSE06": 69, "DD-r²SCAN": 71, "r²SCAN": 68}, "elastic_constants_in_HSE06_GPa": {"C11": 100, "C12": 54, "C44": 47}, "band_gap_eV": {"HSE06": 1.36, "DD-r²SCAN": 1.53, "r²SCAN": 1.03}, "gap_under_pressure_meV_per_GPa": {"HSE06": 88.6, "DD-r²SCAN": 87.6, "r²SCAN": 85.4}, "dipole_to_add_per_unit_charge_for_the_conduction_band_in_HSE06_eV": [6.1, 6.1, 6.1, 0.0, 0.0, 0.0]}, "states": [{"charge": 2, "net_spin_μB": 0, "structure_in_HSE06": {"point_group_within_0.04_Å": "m", "in_words": "One Se has 4 In at 2.64 to 2.77 Å, and lies on a site of P, which in the perfect crystal has 4 neighbours at a mean 2.56 Å. One H lies between the sites, with 1 P at 1.42 Å. The host's other largest moves are In by 0.65 Å and P by 0.37 Å.", "nearest_atoms_Å": ["Se 1.16 -1.16 0.25", "H -1.16 1.16 -0.25", "P -2.03 2.03 0.47", "In -0.06 0.06 -1.75", "In 2.75 -2.75 -1.35", "In -0.47 -2.73 1.84", "In 2.73 0.47 1.84"]}, "Bader_charges_and_volumes_in_HSE06": "Se -0.88 e and 34.6 Å³; H -0.55 e and 9.2 Å³; the perfect host's In +0.99 e and 21.4 Å³; the perfect host's P -0.99 e and 30.0 Å³", "elastic_dipole_eV": {"HSE06": [10.2, 10.2, 10.8, 1.2, -1.2, -0.4], "DD-r²SCAN": [10.2, 10.2, 10.8, 1.1, -1.1, -0.3], "r²SCAN": [10.1, 10.1, 10.6, 1.1, -1.1, -0.3]}, "relaxation_volume_Å3": {"HSE06": 24.1, "DD-r²SCAN": 23.4, "r²SCAN": 24.1}, "relaxation_volume_with_the_Fermi_level_at_the_conduction_band_Å3": {"HSE06": 52.5, "DD-r²SCAN": 51.5, "r²SCAN": 51.5}, "slopes_of_the_formation_energy": {"meV_per_%_of_biaxial_strain": {"(0 0 1)": {"HSE06": -89, "DD-r²SCAN": -87, "r²SCAN": -86}, "(0 1 0), (1 0 0)": {"HSE06": -101, "DD-r²SCAN": -99, "r²SCAN": -97}}, "meV_per_%_of_strain_under_uniaxial_stress": {"[1 1 0]": {"HSE06": -40, "DD-r²SCAN": -40, "r²SCAN": -40}, "[1 -1 0]": {"HSE06": -49, "DD-r²SCAN": -46, "r²SCAN": -46}, "[1 0 -1], [0 1 1]": {"HSE06": -62, "DD-r²SCAN": -60, "r²SCAN": -59}, "[0 1 -1], [1 0 1]": {"HSE06": -38, "DD-r²SCAN": -38, "r²SCAN": -37}}}}, {"charge": 0, "net_spin_μB": 0, "structure_in_HSE06": {"point_group_within_0.04_Å": "3m", "in_words": "One Se has 3 In at 2.68 Å and 1 In at 3.19 Å, and lies on a site of P, which in the perfect crystal has 4 neighbours at a mean 2.56 Å. One H lies between the sites, with 1 In at 1.86 Å. The host's other largest moves are In by 0.73 Å.", "nearest_atoms_Å": ["H -1.46 1.46 -1.46", "Se 1.46 -1.46 1.46", "In -0.38 0.38 -0.38", "In 3.04 0.01 3.04", "In 3.04 -3.04 -0.01", "In -0.01 -3.04 3.04"]}, "Bader_charges_and_volumes_in_HSE06": "Se -0.87 e and 35.2 Å³; H -0.51 e and 7.6 Å³", "elastic_dipole_eV": {"HSE06": [4.5, 4.5, 4.5, -0.1, 0.1, -0.1], "DD-r²SCAN": [4.6, 4.6, 4.6, -0.1, 0.1, -0.1], "r²SCAN": [4.4, 4.4, 4.4, -0.1, 0.1, -0.1]}, "relaxation_volume_Å3": {"HSE06": 10.5, "DD-r²SCAN": 10.3, "r²SCAN": 10.4}, "slopes_of_the_formation_energy": {"meV_per_%_of_biaxial_strain": {"(0 0 1), (0 1 0), (1 0 0)": {"HSE06": -42, "DD-r²SCAN": -42, "r²SCAN": -40}}, "meV_per_%_of_strain_under_uniaxial_stress": {"[1 1 0], [1 0 -1], [0 1 1]": {"HSE06": -20, "DD-r²SCAN": -20, "r²SCAN": -19}, "[1 -1 0], [0 1 -1], [1 0 1]": {"HSE06": -22, "DD-r²SCAN": -21, "r²SCAN": -21}}}}], "levels": [{"transition": "(+2/0)", "above_the_valence_band_eV": {"HSE06": 0.82, "DD-r²SCAN": 0.79, "r²SCAN": 0.55}, "growth_of_its_distance_from_the_valence_band_meV_per_GPa": {"HSE06": -42, "DD-r²SCAN": -41, "r²SCAN": -43}, "growth_of_its_distance_from_the_conduction_band_meV_per_GPa": {"HSE06": 131, "DD-r²SCAN": 129, "r²SCAN": 128}}], "agreement_of_the_methods": "Each of the defect's volumes and slopes has 3 methods. Of the 14 that aren't close to zero, they agree on every sign, and their range is a median 3% of the largest size. They agree on the order of the charges' volumes.", "series_in_HSE06": {"hydrostatic_pressure": {"volume_change_%": [-1.5, 0.0, 1.5], "pressure_GPa": [1.08, 0.0, -1.0], "band_gap_eV": [1.456, 1.364, 1.272], "charge_+2": {"change_in_formation_energy_meV": [158, 0, -154], "the_same_at_the_conduction_band_meV": [341, 0, -338], "mean_distance_from_Se_to_its_4_nearest_In_Å": [2.721, 2.735, 2.751], "mean_distance_from_H_to_its_1_nearest_P_Å": [1.422, 1.423, 1.424]}, "charge_0": {"change_in_formation_energy_meV": [68, 0, -68], "mean_distance_from_Se_to_its_3_nearest_In_Å": [2.666, 2.676, 2.686], "mean_distance_from_H_to_its_1_nearest_In_Å": [1.869, 1.864, 1.862]}, "(+2/0)_above_the_valence_band_eV": [0.774, 0.819, 0.862]}, "biaxial_strain_on_(0 0 1)_unless_another_is_named": {"strain_%": [-2.0, -1.0, 0.0, 1.0, 2.0], "stress_GPa": [-2.05, -0.99, 0.0, 0.94, 1.82], "volume_change_per_unit_strain": 0.93, "band_gap_eV": [1.398, 1.384, 1.364, 1.24, 1.119], "rise_of_the_valence_top_beyond_its_mean_slope_meV": [75, 36, 0, 66, 127], "what_spin–orbit_coupling_would_add_to_that_rise_meV": [-3, -2, 0, -21, -28], "charge_+2": {"plane": ["(0 0 1)", "(0 0 1)", null, "(0 1 0)", "(0 1 0)"], "change_in_formation_energy_meV": [306, 155, 0, 27, 39], "the_same_at_the_conduction_band_meV": [374, 195, 0, -221, -452], "mean_distance_from_Se_to_its_4_nearest_In_Å": [2.724, 2.73, 2.735, 2.746, 2.758], "mean_distance_from_H_to_its_1_nearest_P_Å": [1.424, 1.424, 1.423, 1.424, 1.425]}, "charge_0": {"change_in_formation_energy_meV": [86, 43, 0, -42, -82], "mean_distance_from_Se_to_its_3_nearest_In_Å": [2.664, 2.67, 2.676, 2.683, 2.689], "mean_distance_from_H_to_its_1_nearest_In_Å": [1.868, 1.866, 1.864, 1.864, 1.86]}, "(+2/0)_above_the_valence_band_eV": [0.709, 0.763, 0.819, 0.785, 0.759]}, "uniaxial_stress_along_[1 1 0]_unless_another_is_named": {"strain_%": [-1.0, 0.0, 1.0], "stress_GPa": [-0.97, 0.0, 0.94], "volume_change_per_unit_strain": 0.46, "band_gap_eV": [1.339, 1.364, 1.302], "rise_of_the_valence_top_beyond_its_mean_slope_meV": [51, 0, 32], "what_spin–orbit_coupling_would_add_to_that_rise_meV": [-18, 0, -8], "charge_+2": {"direction": ["[0 1 -1]", null, "[1 0 -1]"], "change_in_formation_energy_meV": [140, 0, -1], "the_same_at_the_conduction_band_meV": [89, 0, -125], "mean_distance_from_Se_to_its_4_nearest_In_Å": [2.73, 2.735, 2.742], "mean_distance_from_H_to_its_1_nearest_P_Å": [1.423, 1.423, 1.424]}, "charge_0": {"direction": ["[1 1 0]", null, "[1 -1 0]"], "change_in_formation_energy_meV": [19, 0, -24], "mean_distance_from_Se_to_its_3_nearest_In_Å": [2.671, 2.676, 2.677], "mean_distance_from_H_to_its_1_nearest_In_Å": [1.867, 1.864, 1.866]}, "(+2/0)_above_the_valence_band_eV": [0.759, 0.819, 0.808]}}, "run_times": ["HSE06 relaxation and search for lower states of the perfect supercell, in the DFT code (256 atoms): 87 s on one H200.", "HSE06 relaxation and search for lower states, in the DFT code, 2 runs (257 atoms): 123 to 132 s each on one H100.", "HSE06 relaxations and searches for lower states under strain of the perfect supercell, in the DFT code, 6 runs (256 atoms): 165 to 314 s each on one H200.", "HSE06 relaxations and searches for lower states under strain, in the DFT code, 2 runs (257 atoms): 916 to 920 s each on one H100.", "HSE06 relaxations and searches for lower states under strain of the perfect supercell, in the DFT code (256 atoms): 186 s on one H100.", "DD-r²SCAN relaxation and search for lower states of the perfect supercell, in the DFT code (256 atoms): 119 s on one H200.", "DD-r²SCAN relaxation and search for lower states, in the DFT code, 2 runs (257 atoms): 157 to 165 s each on one H100.", "r²SCAN relaxation and search for lower states of the perfect supercell, in the DFT code (256 atoms): 238 s on 32 vCPUs (AMD EPYC).", "r²SCAN relaxation and search for lower states, in the DFT code, 2 runs (257 atoms): 519 to 589 s each on 32 vCPUs (AMD EPYC 9755)."]}